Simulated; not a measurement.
{"film": "amorphous In–Mg oxide (In:Mg = 5:1)", "defect": "one H in an oxygen vacancy", "series": "Single H atoms in oxygen vacancies in amorphous In–Mg oxide (In:Mg = 5:1), from site to site", "method": "Plane-wave PAW DFT in our DFT code, at the one k-point (¼, ¼, ¼) and at the film's own fixed lattice. r²SCAN found the structures, with the middle of a smooth cutoff at 330 eV in the searches and then at 540 eV. HSE06, DD-PBE0 and HISS are single points at those structures, at 510 eV. DD-PBE0 has 1/ε∞ = 0.254 of exact exchange, by the film's calculated ε∞, and HISS is a double range-separated hybrid. An even number of electrons was relaxed without spin, and then tested for a lower magnetic state in r²SCAN, but in the hybrids only at saddles with a narrow gap. \"HSE06, relaxed\" is no single point, but has each structure converged again in HSE06. At each charge DFT relaxed starting structures about the site, and for a full shell that stayed there a learned potential proposed more. The lowest form at the site was taken, which needn't be the lowest in the cell. Where hops were searched, it then settled, step by step, into any lower minimum that it reaches with its electrons kept, either over less than 0.2 eV or, if that minimum is no hop away, by a way no higher than its lowest hop. Values are for the settled form unless they say otherwise. Only forms with the H on metal were searched, and a hydroxyl beside trapped electrons may lie lower, as one did by 1.1 eV in r²SCAN in a cell of amorphous SnO₂. Further electrons count as the defect's if a metal within 4.2 Å of the H has a good share of them, so their trap may be a new bond beside it. Some starts at −1 moved metals, an O or the H by 1 to 3 Å to make room for one, and how fast such a form arises is unknown. The learned potential followed up only the first round of those starts, and only where that gave a new or lower form. A hop moves an O or H by over 1.5 Å to another site, or changes what an H is bonded to. It keeps any trapped electrons at every minimum and saddle on its way, and in r²SCAN has a barrier back of at least 0.15 eV. Its barrier is r²SCAN's highest saddle over the start, with no zero-point energy or correction for images. Where it has several, those within 0.1 eV of that one were tested too, and some lower ones, as where its prefactor is large. Its rate adds the waiting time over any of them that lengthens the wait by a quarter or more in some method. An untested one may still be the slowest. A rate is along that one way, and counts no time in any minimum but the start. A hop's end may fall further. A single hop may be undone, so these aren't the activation energies of diffusion. Climbing-image nudged elastic bands (NEBs) ran towards the likeliest neighbouring minima. A saddle was sought at each hump, and any that converged was relaxed down both sides, until saddles, or NEBs with no hump, joined the two ends, or a few rounds had run. The lowest hops found are given, with each sort of end in turn. Rates are from harmonic transition-state theory with quantum modes and no thermal expansion, times Skodje and Truhlar's tunnelling factor for a parabolic barrier. A prefactor is one saddle's rate divided by exp(−barrier/kT), so it includes the zero-point energy, which the barrier leaves out. Every method's rate has r²SCAN's prefactor, in which any other mode within 15 cm⁻¹ of zero counts as 15. The modes are the whole cell's, at the lower cutoff. Structures and charges are r²SCAN's. A metal counts as bonded to O and to H within 2.65 and 2.45 Å for In and 2.65 and 2.45 Å for Mg. A bond to O is broken or made if it passes that by 0.15 Å on both sides. Coordinates are in Å from the O, the vacant site, the H or the middle of two H.", "film's_making": "The film is modelled by 6 cubic and periodic cells of 145 atoms, with no surface and no hydrogen of their own. They're fully oxidised (In at +3, Mg at +2), so no cation dopes them, and they have no carriers. A learned potential cooled each from a melt, at 30 K/ps from 1,900 to 700 K, at no pressure. Its cations began mixed at random, and cells so small can't show whether they would separate. 2 more of this film's cells were dropped for beginning to crystallise. r²SCAN relaxed the cells to zero pressure, though a cube keeps a shear stress, mostly of 1 to 2 GPa, and aged them: it put a vacancy (neutral, and +2) or a proton at each O, or a hydride beside each metal atom, relaxed, undid that and relaxed again, and kept forms that were over 0.04 eV lower with no O–O or metal–metal bond. A wider search can still find lower ones. A sputtered or ALD film isn't made so, and its structure may differ.", "known_errors": "A random sample of defects was repeated, across some tens of amorphous oxides of In or Sn with various other cations. At the same structures, 55 r²SCAN barriers differed in VASP by 0.04 eV (root mean square; 5% of their mean). Against the RPA at the same structures, 227 barriers differed by 14% of their mean in r²SCAN, 8% in HSE06, 7% in DD-PBE0 and 18% in HISS (root mean squares). On average r²SCAN's were 7% lower, and HISS's 7% higher. The following tests are of the same methods in amorphous In–Ga–Zn oxides, and not in this film. At 34 sites r²SCAN's search was repeated with twice the effort and another seed. Of their 50 lowest barriers, 37 stayed within 0.05 eV. The rest moved by a median of 24%, and three several-fold, mostly as the defect began in another form. At the full cutoff and with opposite finite differences, 12 hops' r²SCAN prefactors moved by 0.08 of a decade (root mean square; 20%), but the harmonic approximation itself wasn't tested. Converged again in cells eight times as large, in r²SCAN at the lower cutoff, 61 barriers moved by 0.10 eV (root mean square; 12% of their mean), and most where the defect rearranges the film widely. Nine more had saddles whose filled level lay over r²SCAN's conduction edge or within 0.3 eV of it, and at least four of those ionised. Even with their electrons kept at the defect, the nine fell by 25% on average (17% in HSE06 at those structures), and two by over 75%.", "lab_check": "Nothing that this method gives for defects in this film has been checked against measurements. Against six measured amorphous oxides with Sn or Mg, HSE06's gaps were on average 31% too narrow, and HISS's and DD-PBE0's 12 and 15% off (root mean squares). What follows is of the same method in oxides of In, Ga and Zn alone. We found no measured barrier or rate that is known to be this defect's, so these values are unchecked. Models of films' anneals and transistors' drift that were built on like calculations have missed their tests against measurements.", "cell": {"atoms": "In50 Mg10 O85", "side_Å": 12.34, "film's_density_g/cm³": 6.47}, "site": "cell 4, site 82 (In3Mg), an O that was chosen at random, apart from its cell's others", "charges": [{"charge": "+1", "start": {"vacant_O_site_in_the_perfect_film": {"its_metals_(and_how_many_O_each_has)": "Mg at 2.04 Å (5 O), In at 2.10 Å (6 O), In at 2.19 Å (6 O), In at 2.25 Å (6 O)", "Bader_charge_e": -1.36, "electron's_potential_energy_over_the_mean_at_O_eV": 0.07}, "hydrogen_is": "H on metal", "hydrogen": [{"nearest_O_Å": 2.753, "its_metals": "In at 1.91 Å (5 O), Mg at 2.29 Å (4 O), In at 2.33 Å (5 O)", "Bader_charge_e": -0.55}]}, "search": "36 relaxations at neighbouring places, 22 NEBs and 30 saddles", "ionising": "It can give electrons to the conduction band, as it becomes a hydroxyl. In r²SCAN the lowest such way found has its top 1.44 eV over the start. That is only an upper bound, and has no rate, since the band lies well over its true edge at this k-point.", "hops": [{"hop": "from H on metal to a hydroxyl", "saddles_on_the_way": 1, "H_moves_Å": [2.18], "film's_change": {"furthest_move": "In by 0.39 Å", "bonds_broken": "1 In–O"}, "saddle": {"its_unstable_mode_moves_most": "H", "hydrogen": [{"nearest_O_Å": 1.486, "its_metals": "In at 2.07 Å (5 O), In at 2.19 Å (4 O)", "Bader_charge_e": -0.11}], "atoms_within_3.5_Å_of_the_moving_H_xyz": "H 0.00 0.00 0.00; O -0.45 -0.50 1.33; In -0.90 1.59 -0.97; In -1.10 -1.53 -1.12; O -2.42 -0.07 -0.47; O -0.05 2.60 0.98; In 0.45 1.18 2.55; O 0.03 -2.99 -0.24; Mg 2.65 0.58 -1.36; In -2.62 0.07 1.73; O 3.04 -0.94 -0.22; In -0.06 -2.33 2.40; O 2.15 2.48 -0.92; In 2.09 -2.75 -0.32", "imaginary_wavenumber_cm⁻¹": 1350}, "end": {"hydrogen_is": "a hydroxyl", "hydrogen": [{"nearest_O_Å": 0.971, "next_O_Å": 2.38, "between_those_O_Å": 2.73, "nearest_O's_metals": "In at 2.15 Å (5 O), In at 2.28 Å (6 O), In at 2.31 Å (5 O)", "Bader_charge_e": 0.51}], "trapped_electrons": {"of_the_highest_filled_level": "In with 5 O has 17% (and gains 0.64 e), In with 4 O has 7% (and gains 0.33 e)", "closest_of_those_metals": "In–In at 3.12 Å, against 3.12 in the perfect film"}}, "end_over_the_start_eV": {"r²SCAN": 0.28, "HSE06": 0.2, "DD-PBE0": 0.22, "HISS": 0.39, "HSE06, relaxed": 0.18}, "barrier_eV": {"r²SCAN": 1.31, "HSE06": 1.35, "DD-PBE0": 1.36, "HISS": 1.59, "HSE06, relaxed": 1.35}, "barrier's_range_across_methods": {"eV": 0.28, "percent_of_their_mean": 20}, "zero-point_change_eV": -0.06, "rates": {"100 °C": {"prefactor_THz": 420.0, "log10_of_the_rate_per_second": {"r²SCAN": -3.0, "HSE06": -3.6, "DD-PBE0": -3.8, "HISS": -6.8, "HSE06, relaxed": -3.6}, "range_in_decades": 3.8, "H's_rate_over_D's": 4.1}, "250 °C": {"prefactor_THz": 130.0, "log10_of_the_rate_per_second": {"r²SCAN": 1.5, "HSE06": 1.1, "DD-PBE0": 1.0, "HISS": -1.2, "HSE06, relaxed": 1.1}, "range_in_decades": 2.7, "H's_rate_over_D's": 2.1}, "400 °C": {"prefactor_THz": 90.0, "log10_of_the_rate_per_second": {"r²SCAN": 4.2, "HSE06": 3.9, "DD-PBE0": 3.7, "HISS": 2.1, "HSE06, relaxed": 3.9}, "range_in_decades": 2.1, "H's_rate_over_D's": 1.7}}}, {"hop": "from H on metal to a hydroxyl", "saddles_on_the_way": 1, "H_moves_Å": [2.44], "film's_change": {"furthest_move": "In by 0.72 Å", "move_over_0.5_Å": "1 In", "bonds_broken": "1 In–O", "bonds_made": "3 In–O"}, "saddle": {"its_unstable_mode_moves_most": "H", "hydrogen": [{"nearest_O_Å": 1.396, "next_O_Å": 2.64, "between_those_O_Å": 3.0, "nearest_O's_metals": "Mg at 1.98 Å (4 O), In at 2.07 Å (5 O), In at 2.19 Å (5 O)", "its_metals": "In at 1.92 Å (5 O), Mg at 2.19 Å (4 O)", "Bader_charge_e": -0.06}], "atoms_within_3.5_Å_of_the_moving_H_xyz": "H 0.00 0.00 0.00; O 1.15 0.79 0.05; In -1.88 0.39 0.08; Mg 1.91 -0.95 -0.48; In 0.70 1.96 -1.60; O -1.03 1.29 2.06; O -1.21 2.45 -0.61; In -0.72 -0.91 -2.74; O 1.39 -1.34 -2.33; O -2.49 0.16 -2.10; O 2.17 -2.31 0.88; In -1.98 -2.73 0.16; O -0.21 1.17 -3.25; In -0.36 3.16 1.42; O -1.53 -1.94 2.46; In 2.96 1.51 1.05", "imaginary_wavenumber_cm⁻¹": 1278}, "end": {"hydrogen_is": "a hydroxyl", "hydrogen": [{"nearest_O_Å": 0.995, "next_O_Å": 1.74, "between_those_O_Å": 2.73, "nearest_O's_metals": "Mg at 2.01 Å (4 O), In at 2.17 Å (5 O), In at 2.23 Å (5 O)", "Bader_charge_e": 0.62}], "trapped_electrons": {"of_the_highest_filled_level": "In with 5 O has 15% (and gains 0.54 e), In with 5 O has 9% (and gains 0.30 e), In with 5 O has 5% (and gains 0.15 e)", "closest_of_those_metals": "In–In at 2.98 Å, against 3.12 in the perfect film"}}, "end_over_the_start_eV": {"r²SCAN": 0.18, "HSE06": 0.17, "DD-PBE0": 0.21, "HISS": 0.49, "HSE06, relaxed": 0.15}, "barrier_eV": {"r²SCAN": 1.33, "HSE06": 1.42, "DD-PBE0": 1.44, "HISS": 1.7, "HSE06, relaxed": 1.41}, "barrier's_range_across_methods": {"eV": 0.37, "percent_of_their_mean": 25}, "zero-point_change_eV": -0.08, "rates": {"100 °C": {"prefactor_THz": 1600.0, "log10_of_the_rate_per_second": {"r²SCAN": -2.8, "HSE06": -3.9, "DD-PBE0": -4.2, "HISS": -7.8, "HSE06, relaxed": -3.8}, "range_in_decades": 5.0, "H's_rate_over_D's": 3.3}, "250 °C": {"prefactor_THz": 580.0, "log10_of_the_rate_per_second": {"r²SCAN": 1.9, "HSE06": 1.1, "DD-PBE0": 0.9, "HISS": -1.6, "HSE06, relaxed": 1.2}, "range_in_decades": 3.6, "H's_rate_over_D's": 1.9}, "400 °C": {"prefactor_THz": 410.0, "log10_of_the_rate_per_second": {"r²SCAN": 4.7, "HSE06": 4.0, "DD-PBE0": 3.8, "HISS": 1.9, "HSE06, relaxed": 4.0}, "range_in_decades": 2.8, "H's_rate_over_D's": 1.7}}, "notes": ["At the end, in r²SCAN, the highest filled level lies over the conduction edge or within 0.3 eV of it, so in a larger cell the band may take its electrons."]}, {"hop": "from H on metal to a hydroxyl", "saddles_on_the_way": 1, "H_moves_Å": [2.64], "film's_change": {"furthest_move": "In by 0.59 Å", "move_over_0.5_Å": "2 In", "bonds_broken": "2 In–O and 1 Mg–O", "bonds_made": "2 In–O"}, "saddle": {"its_unstable_mode_moves_most": "H", "hydrogen": [{"nearest_O_Å": 1.533, "its_metals": "In at 1.78 Å (4 O), In at 2.14 Å (5 O)", "Bader_charge_e": -0.13}], "atoms_within_3.5_Å_of_the_moving_H_xyz": "H 0.00 0.00 0.00; O -0.75 0.45 -1.26; In 0.20 0.91 1.51; In 1.08 -0.53 -1.77; In -0.27 -2.21 1.17; O 0.26 -2.34 -1.01; O -1.64 -0.87 1.79; O 0.59 2.90 0.59; O 1.56 1.60 -2.13; Mg -0.39 2.30 -2.04; O -1.65 1.90 1.91; In -2.83 0.61 -1.37; O 2.84 1.31 1.23; In 2.47 2.39 -0.47; O 3.15 -0.86 -1.18", "imaginary_wavenumber_cm⁻¹": 1126}, "end": {"hydrogen_is": "a hydroxyl", "hydrogen": [{"nearest_O_Å": 0.972, "next_O_Å": 2.24, "between_those_O_Å": 3.21, "nearest_O's_metals": "Mg at 2.13 Å (5 O), In at 2.19 Å (5 O), In at 2.29 Å (5 O)", "Bader_charge_e": 0.56}], "trapped_electrons": {"of_the_highest_filled_level": "In with 4 O has 23% (and gains 0.81 e), In with 5 O has 6% (and gains 0.18 e), In with 5 O has 6% (and gains 0.16 e)", "closest_of_those_metals": "In–In at 3.11 Å, against 3.12 in the perfect film"}}, "end_over_the_start_eV": {"r²SCAN": 0.54, "HSE06": 0.44, "DD-PBE0": 0.46, "HISS": 0.66, "HSE06, relaxed": 0.43}, "barrier_eV": {"r²SCAN": 1.86, "HSE06": 1.89, "DD-PBE0": 1.91, "HISS": 2.11, "HSE06, relaxed": 1.87}, "barrier's_range_across_methods": {"eV": 0.25, "percent_of_their_mean": 13}, "zero-point_change_eV": -0.03, "rates": {"100 °C": {"prefactor_THz": 230.0, "log10_of_the_rate_per_second": {"r²SCAN": -10.7, "HSE06": -11.2, "DD-PBE0": -11.4, "HISS": -14.2, "HSE06, relaxed": -10.9}, "range_in_decades": 3.4, "H's_rate_over_D's": 2.2}, "250 °C": {"prefactor_THz": 140.0, "log10_of_the_rate_per_second": {"r²SCAN": -3.8, "HSE06": -4.1, "DD-PBE0": -4.2, "HISS": -6.2, "HSE06, relaxed": -3.9}, "range_in_decades": 2.5, "H's_rate_over_D's": 1.6}, "400 °C": {"prefactor_THz": 120.0, "log10_of_the_rate_per_second": {"r²SCAN": 0.2, "HSE06": -0.1, "DD-PBE0": -0.2, "HISS": -1.7, "HSE06, relaxed": 0.0}, "range_in_decades": 1.9, "H's_rate_over_D's": 1.5}}}]}], "note_on_the_runs": "A run of rough relaxations has up to four, with the time of all and the steps of the longest.", "run_times": ["rough r²SCAN relaxations of a search, in our DFT code, 9 runs (145 atoms): 342 to 1,607 s each on 4 vCPUs (AMD EPYC, Intel Xeon).", "rough r²SCAN bands, with their saddles and descents, in our DFT code, 22 runs (145 atoms): 290 to 4,876 s each on 4 vCPUs (AMD EPYC, Intel Xeon).", "r²SCAN saddle search and single point, in our DFT code, 4 runs (145 atoms): 174 to 508 s each on 8 vCPUs (AMD EPYC, Intel Xeon).", "single points in HSE06, DD-PBE0, HISS, with the search for lower states, in our DFT code, 6 runs (145 atoms): 40 to 89 s each on one H100.", "HSE06 saddle search and single point, in our DFT code, 3 runs (145 atoms): 27 to 37 s each on one H100.", "r²SCAN relaxation and single point, in our DFT code, 3 runs (145 atoms): 126 to 350 s each on 8 vCPUs (AMD EPYC, Intel Xeon).", "HSE06 relaxation and single point, in our DFT code, 3 runs (145 atoms): 22 to 23 s each on one H100.", "the whole cell's rough r²SCAN force constants, by finite differences, in our DFT code, 4 runs (145 atoms): 137 to 178 s each on one H100."]}